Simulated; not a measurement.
{"material": "I4/mmm Y₂BiO₂(103) on R-3m Ba₃Nb₂O₈(01-12)", "family": "metals on semiconductors and insulators", "design": {"substrate": "Ba3Nb2O8", "film": "Y2BiO2", "fit": 1}, "method": "One abrupt interface between two stoichiometric slabs in vacuum, at 0 K, with the film strained to the substrate. Indices are on the axes of each space group's standard setting. Each crystal was relaxed beforehand in r²SCAN+rVV10 in VASP. The learned potential PET-MAD ranked its faces and endings, and with D3 chose the arrangement, and but for magnetic metals and some other magnets set the film's thinning and inner displacements and each slab's far face, which DFT holds as they are. r²SCAN+rVV10 in our DFT code (PAW, 480 eV, dipole correction) relaxed up to 6 Å on each side of the interface, and the same atoms of each slab alone, for up to three pairs of endings. The values are those of the pair with the highest work of separation less the cost of its two cuts, which is the potential's less what the bare slabs gain in DFT. Band edges are those of the unstrained bulk crystals in HSE06, plus any spin–orbit shift from r²SCAN in VASP, lined up by the atoms' potentials in each slab's middle, and followed to the interface along any field there.", "check_against_measurements": {"summary": "The barriers were compared with published measurements on 249 pairs, whatever face was measured and with a pair's two barriers related by its measured gap, and were 0.45 eV off for electrons and 0.53 for holes (root mean square), with the largest misses on wide gaps. Their differences between two substrates under one metal beat predicting none, though for electrons only narrowly without the gaps of over 5 eV, but those between two metals on one substrate didn't: they were 0.44 eV off against 0.38, though 70% of those measured at 0.2 eV or more had the right sign. The works were compared with those of 62 pairs, mostly from liquid drops on ceramics or glass and then raised by 28% (the median by which the solid metals' calculated surface energies exceed their liquids' measured surface tensions), and were 0.76 J/m² too high on average, most of all on nitrides, SiC and diamond, and their differences were worse than predicting none (1.04 against 0.54 J/m²). The dipole is unchecked. Where two metals' barriers were calculated to differ by 0.65 eV or more, the measured difference was typically a third of that, so a ranking of metals is the calculation's, and may not hold in real contacts. The 25 electron barriers that were calculated at 0.6 eV or less, with 1.5 eV or more for holes, were 0.5 eV too low on average. About a fifth of the library was added after this comparison: most of its magnets, ordered alloys and semimetals, every crystal of over 24 atoms, and those with Pr, Nd or a noble gas. Eleven electron barriers with those metals, seven of them Cr's, were then 0.77 eV off, or 0.43 without Cr on BN, which was 2.2 eV too low. Three more were stopped unfinished.", "properties": {"electron barrier": {"bar": "missed, with an error in a change of substrate of 0.63 eV, against a bar of 0.40 and 1.31 for predicting no change", "least_change_taken_as_resolved": "0.65 eV"}, "hole barrier": {"bar": "missed, with an error in a change of substrate of 0.80 eV, against a bar of 0.40 and 1.71 for predicting no change", "least_change_taken_as_resolved": "0.8 eV"}}, "failed": {"a barrier's change between two metals on one substrate": "an error of 0.44 eV, against a bar of 0.40 and 0.38 for predicting no change", "work of separation": "an error in a change of 1.04 J/m², against a bar of 0.45 and 0.54 for predicting no change"}}, "known_limit": "Against measurements of liquid metals on crystals with a gap, this method's works of separation did worse than predicting no change. They are those of ideal, clean faces, and can be many times the measured ones, above all on diamond, SiC and nitrides. Our DFT code often warns that a k-mesh, which is shifted off Γ, lacks the crystal's symmetry. For 107 bulk crystals with that warning, the HSE06 gaps were within 0.1 eV of VASP's. Its effect on the slabs is untested.", "warnings": ["Nothing tests how far the two crystals would react in time, or whether this interface could be grown. Other faces, endings or oxygen contents can give very different values."], "caution": "Some of these results are doubtful; see the notes after them.", "substrate": {"formula": "Ba3Nb2O8", "space_group": "R-3m", "lattice_lengths_A": [6.006, 6.006, 21.349], "face": "(01-12)", "cells_in_the_ending": 1, "outer_planes_before_relaxing": "O, BaO at 0.4 Å, Nb at 1.3 Å, BaO₂ at 2.1 Å", "on_the_relaxed_bare_face": "each element's outermost atom lies at a depth of 0.0 Å for O, 0.6 Å for Ba and 1.4 Å for Nb", "hse06_gap_eV": 6.19, "r2scan_rvv10_gap_without_spin_orbit_coupling_eV": 5.24, "spin_orbit_coupling_included": true, "bare_ionisation_energy_eV": 6.84, "bare_electron_affinity_eV": 0.65}, "film": {"formula": "Y2BiO2", "space_group": "I4/mmm", "lattice_lengths_A": [3.855, 3.855, 13.401], "face": "(103)", "cells_in_the_ending": 1, "outer_planes_before_relaxing": "O, Y₂Bi at 0.7 Å, O at 1.5 Å, O at 2.9 Å", "on_the_relaxed_bare_face": "each element's outermost atom lies at a depth of 0.0 Å for O, 0.7 Å for Y and 0.8 Å for Bi", "note": "The lattice lengths are the unstrained crystal's, and the bare levels the strained film's.", "bare_work_function_eV": 3.61}, "fit": "4 cells of Y₂BiO₂(103) on 3 of Ba₃Nb₂O₈(01-12), with [010] along [01-1-1], in 142.6 Å² and 236 atoms; the film is strained by +2.7% and +1.8% in the plane and −2.1% along its normal", "values": {"electron_barrier_eV": 1.91, "hole_barrier_eV": 4.28, "work_of_separation_J_per_m2": 1.01, "shortest_distance_across_A": 2.19, "interface_dipole_eV": 1.05}, "standard_errors": {}, "definitions": {"electron_barrier_eV": "The substrate's conduction edge less the Fermi level.", "hole_barrier_eV": "The Fermi level less the substrate's valence edge.", "work_of_separation_J_per_m2": "The energy to part the interface into two relaxed slabs, with the film still strained.", "shortest_distance_across_A": "The shortest distance between an atom of the substrate and one of the film.", "interface_dipole_eV": "How far joining raises the film's levels against the substrate's, from where a common vacuum level puts them."}, "search": ["the learned potential PET-MAD, with D3's dispersion, relaxed 32 placings, and has a work of separation of 1.07 J/m² for this one", "Ba₃Nb₂O₈ ends, before relaxing and in one cell of its face, in O, BaO at 0.4 Å, Nb at 1.3 Å, BaO₂ at 2.1 Å", "Y₂BiO₂ ends, before relaxing and in one cell of its face, in O, Y₂Bi at 0.7 Å, O at 1.5 Å, O at 2.9 Å"], "other_endings": [], "bonding": "shortest distance across 2.19 Å (Y–O, the film's atom first); contacts within 1.17 times their covalent radii and 0.7 Å of both atoms' shortest: Y–O 3.5 per nm² at 2.19–2.33 Å, O–Nb 0.7 per nm² at 2.40 Å, O–Ba 2.1 per nm² at 2.59–3.07 Å, Bi–Ba 1.4 per nm² at 3.47–3.79 Å", "structure": {"cell_A": [[0.0, 7.916, 0.0], [-18.018, 0.0, 0.0], [0.0, 0.0, 43.2]], "symbols": "O Ba O Nb O O Ba O O Nb O Ba O O Ba O Nb O O Ba O O Nb O Ba O O Ba O Nb O O Ba O O Nb O Ba O O Ba O Nb O O Ba O O Nb O Ba O O Ba O Nb O O Ba O O Nb O Ba O O Ba O Nb O O Ba O O Nb O Ba O O Ba O Nb O O Ba O O Nb O Ba O O Ba O Nb O O Ba O O Nb O Ba O O Ba O Nb O O Ba O O Nb O Ba O O Ba O Nb O O Ba O O Nb O Ba O O Ba O Nb O O Ba O O Nb O Ba O O Ba O Nb O O Ba O O Nb O Ba O O Y Bi Y O O Y Bi Y O O Y Bi Y O O Y Bi Y O O Y Bi Y O O Y Bi Y O O Y Bi Y O O Y Bi Y O O Y Bi Y O O Y Bi Y O O Y Bi Y O O Y Bi Y O O Y Bi Y O O Y Bi Y O O Y Bi Y O O Y Bi Y O", "substrate_atoms": 156, "positions_from_the_learned_potential_A": [[-12.56, 5.89, 6.55], [-8.88, 4.95, 7.13], [-6.55, 0.85, 7.52], [-12.06, 7.05, 7.89], [-10.35, 3.4, 8.72], [-7.54, 3.59, 8.85], [-8.75, 1.13, 9.0], [-7.22, 6.67, 9.3], [-10.22, 6.82, 8.36], [-11.93, 3.26, 9.7], [-12.08, 1.65, 10.6], [-8.99, 5.16, 10.75], [-11.78, 4.55, 11.02], [-9.08, 7.82, 11.36], [-12.02, 7.22, 11.71], [-8.97, 2.88, 11.91], [-9.01, 1.22, 12.68], [-7.5, 5.68, 13.39], [-10.52, 5.68, 13.39], [-12.01, 3.36, 13.56], [-10.52, 1.04, 13.73], [-7.5, 1.04, 13.73], [-9.01, 5.5, 14.44], [-9.01, 3.85, 15.25], [-6.01, 7.45, 15.42], [-9.01, 6.83, 15.74], [-12.01, 2.17, 16.06], [-9.01, 1.55, 16.37], [-6.01, 5.15, 16.55], [-12.01, 3.49, 17.35], [-10.5, 0.05, 18.06], [-7.51, 0.05, 18.06], [-9.01, 5.64, 18.24], [-7.51, 3.31, 18.41], [-10.5, 3.31, 18.41], [-12.01, 7.78, 19.12], [-11.94, 6.13, 19.93], [-9.03, 1.77, 20.09], [-11.95, 1.18, 20.43], [-8.89, 4.38, 20.73], [-12.08, 3.81, 20.95], [-9.07, 7.35, 21.19], [-9.02, 5.7, 22.01], [-7.62, 2.08, 23.13], [-10.59, 2.24, 22.99], [-11.93, 7.72, 22.69], [-10.62, 5.44, 22.86], [-7.44, 5.58, 22.96], [-9.18, 1.96, 24.14], [-9.31, 0.14, 24.62], [-6.36, 4.1, 24.71], [-8.95, 3.59, 25.1], [-6.55, 5.89, 6.55], [-2.87, 4.95, 7.13], [-0.54, 0.85, 7.52], [-6.05, 7.05, 7.89], [-4.35, 3.4, 8.72], [-1.54, 3.59, 8.85], [-2.75, 1.13, 9.0], [-1.22, 6.67, 9.3], [-4.22, 6.82, 8.36], [-5.92, 3.26, 9.7], [-6.07, 1.65, 10.6], [-2.98, 5.16, 10.75], [-5.77, 4.55, 11.02], [-3.07, 7.82, 11.36], [-6.01, 7.22, 11.71], [-2.96, 2.88, 11.91], [-3.0, 1.22, 12.68], [-1.5, 5.68, 13.39], [-4.51, 5.68, 13.39], [-6.01, 3.36, 13.56], [-4.51, 1.04, 13.73], [-1.5, 1.04, 13.73], [-3.0, 5.5, 14.44], [-3.0, 3.85, 15.25], [-0.0, 7.45, 15.42], [-3.0, 6.83, 15.74], [-6.01, 2.17, 16.06], [-3.0, 1.55, 16.37], [-0.0, 5.15, 16.55], [-6.01, 3.49, 17.35], [-4.5, 0.05, 18.06], [-1.51, 0.05, 18.06], [-3.0, 5.64, 18.24], [-1.51, 3.31, 18.41], [-4.5, 3.31, 18.41], [-6.01, 7.78, 19.12], [-5.96, 6.15, 19.96], [-3.03, 1.79, 20.14], [-6.04, 1.18, 20.44], [-2.93, 4.44, 20.82], [-6.03, 3.83, 21.04], [-2.99, 7.44, 21.55], [-3.04, 5.7, 22.19], [-1.61, 2.08, 23.57], [-4.5, 2.18, 22.74], [-6.03, 7.8, 22.79], [-4.67, 5.44, 23.01], [-1.53, 5.5, 23.25], [-3.36, 1.99, 24.16], [-3.8, 0.42, 25.05], [-17.9, 3.95, 24.52], [-3.83, 3.37, 25.34], [-0.55, 5.89, 6.55], [-14.88, 4.95, 7.13], [-12.56, 0.85, 7.52], [-0.05, 7.05, 7.89], [-16.36, 3.4, 8.72], [-13.55, 3.59, 8.85], [-14.76, 1.13, 9.0], [-13.23, 6.67, 9.3], [-16.23, 6.82, 8.36], [-17.93, 3.26, 9.7], [-0.06, 1.65, 10.6], [-15.0, 5.16, 10.75], [-17.78, 4.55, 11.02], [-15.08, 7.82, 11.36], [-0.0, 7.22, 11.71], [-14.97, 2.88, 11.91], [-15.02, 1.22, 12.68], [-13.51, 5.68, 13.39], [-16.52, 5.68, 13.39], [0.0, 3.36, 13.56], [-16.52, 1.04, 13.73], [-13.51, 1.04, 13.73], [-15.02, 5.5, 14.44], [-15.02, 3.85, 15.25], [-12.01, 7.45, 15.42], [-15.02, 6.83, 15.74], [-18.02, 2.17, 16.06], [-15.02, 1.55, 16.37], [-12.01, 5.15, 16.55], [-18.02, 3.49, 17.35], [-16.51, 0.05, 18.06], [-13.52, 0.05, 18.06], [-15.02, 5.64, 18.24], [-13.52, 3.31, 18.41], [-16.51, 3.31, 18.41], [-18.02, 7.78, 19.12], [-0.11, 6.1, 19.85], [-14.97, 1.73, 20.06], [-0.03, 1.15, 20.51], [-15.22, 4.36, 20.81], [-17.93, 3.89, 20.93], [-15.0, 7.18, 20.8], [-15.04, 5.78, 22.01], [-13.74, 2.15, 22.55], [-16.51, 1.98, 23.62], [-0.13, 7.82, 22.9], [-16.69, 5.57, 22.88], [-13.38, 5.34, 22.75], [-14.74, 1.46, 23.92], [-14.62, 7.59, 23.61], [-12.04, 4.01, 24.44], [-13.67, 2.07, 25.37], [-1.28, 3.85, 36.65], [-2.06, 1.87, 35.97], [-5.05, 3.83, 35.89], [-17.23, 3.85, 35.88], [-18.0, 1.87, 35.26], [-16.86, 3.85, 33.75], [-17.65, 1.87, 33.03], [-2.54, 3.84, 32.98], [-5.72, 1.87, 33.1], [-6.53, 3.85, 32.4], [-5.28, 1.88, 30.94], [-6.11, 3.84, 30.2], [-0.34, 3.85, 30.46], [-3.2, 1.86, 30.24], [-4.01, 3.84, 29.46], [-2.64, 1.83, 28.06], [-3.2, 3.83, 27.38], [-15.55, 4.55, 27.18], [-0.46, 1.76, 27.71], [-1.03, 3.82, 26.89], [-10.29, 5.83, 36.65], [-11.07, 3.85, 35.97], [-14.06, 5.81, 35.89], [-8.22, 5.83, 35.88], [-8.99, 3.85, 35.26], [-7.85, 5.83, 33.75], [-8.64, 3.85, 33.03], [-11.55, 5.82, 32.98], [-14.73, 3.85, 33.1], [-15.54, 5.83, 32.4], [-14.3, 3.83, 30.91], [-15.05, 5.85, 30.24], [-9.23, 5.84, 30.22], [-12.17, 3.8, 30.23], [-12.91, 5.84, 29.63], [-11.83, 3.8, 27.99], [-12.61, 5.84, 27.51], [-7.0, 6.07, 27.61], [-9.73, 3.82, 27.14], [-10.74, 5.7, 26.35], [-1.28, 7.81, 36.65], [-2.06, 5.83, 35.97], [-5.05, 7.79, 35.89], [-17.23, 7.81, 35.88], [-18.0, 5.83, 35.26], [-16.86, 7.8, 33.75], [-17.65, 5.83, 33.03], [-2.54, 7.8, 32.98], [-5.72, 5.82, 33.1], [-6.53, 7.8, 32.4], [-5.28, 5.81, 30.93], [-6.06, 7.81, 30.23], [-0.33, 7.79, 30.49], [-3.21, 5.83, 30.21], [-3.98, 7.81, 29.46], [-2.69, 5.85, 28.0], [-3.36, 7.83, 27.25], [-15.6, 7.78, 27.41], [-0.48, 5.93, 27.72], [-1.18, 7.81, 26.83], [-10.29, 1.87, 36.65], [-11.07, 7.81, 35.97], [-14.06, 1.85, 35.89], [-8.22, 1.87, 35.88], [-8.99, 7.81, 35.26], [-7.85, 1.87, 33.75], [-8.64, 7.81, 33.03], [-11.55, 1.86, 32.98], [-14.73, 7.8, 33.1], [-15.54, 1.87, 32.4], [-14.25, 7.82, 30.96], [-15.08, 1.85, 30.23], [-9.15, 1.84, 30.13], [-12.13, 7.85, 30.23], [-13.01, 1.86, 29.51], [-11.72, 7.8, 27.97], [-12.63, 1.81, 27.31], [-7.05, 1.61, 27.63], [-9.82, 7.71, 26.73], [-10.65, 1.9, 26.27]], "relaxed_positions_A": [[-12.56, 5.89, 6.55], [-8.88, 4.95, 7.13], [-6.55, 0.85, 7.52], [-12.06, 7.05, 7.89], [-10.35, 3.4, 8.72], [-7.54, 3.59, 8.85], [-8.75, 1.13, 9.0], [-7.22, 6.67, 9.3], [-10.22, 6.82, 8.36], [-11.93, 3.26, 9.7], [-12.08, 1.65, 10.6], [-8.99, 5.16, 10.75], [-11.78, 4.55, 11.02], [-9.08, 7.82, 11.36], [-12.02, 7.22, 11.71], [-8.97, 2.88, 11.91], [-9.01, 1.22, 12.68], [-7.5, 5.68, 13.39], [-10.52, 5.68, 13.39], [-12.01, 3.36, 13.56], [-10.52, 1.04, 13.73], [-7.5, 1.04, 13.73], [-9.01, 5.5, 14.44], [-9.01, 3.85, 15.25], [-6.01, 7.45, 15.42], [-9.01, 6.83, 15.74], [-12.01, 2.17, 16.06], [-9.01, 1.55, 16.37], [-6.01, 5.15, 16.55], [-12.01, 3.49, 17.35], [-10.5, 0.05, 18.06], [-7.51, 0.05, 18.06], [-9.01, 5.64, 18.24], [-7.51, 3.31, 18.41], [-10.5, 3.31, 18.41], [-12.01, 7.78, 19.12], [-11.95, 6.1, 19.84], [-9.02, 1.77, 20.14], [-11.97, 1.16, 20.45], [-8.91, 4.36, 20.73], [-12.08, 3.82, 20.97], [-9.12, 7.31, 21.09], [-9.03, 5.7, 21.99], [-7.66, 2.1, 23.12], [-10.6, 2.26, 22.94], [-11.9, 7.75, 22.74], [-10.64, 5.45, 22.83], [-7.43, 5.6, 22.9], [-9.22, 1.98, 24.14], [-9.33, 0.12, 24.52], [-6.37, 4.09, 24.67], [-8.98, 3.67, 25.01], [-6.55, 5.89, 6.55], [-2.87, 4.95, 7.13], [-0.54, 0.85, 7.52], [-6.05, 7.05, 7.89], [-4.35, 3.4, 8.72], [-1.54, 3.59, 8.85], [-2.75, 1.13, 9.0], [-1.22, 6.67, 9.3], [-4.22, 6.82, 8.36], [-5.92, 3.26, 9.7], [-6.07, 1.65, 10.6], [-2.98, 5.16, 10.75], [-5.77, 4.55, 11.02], [-3.07, 7.82, 11.36], [-6.01, 7.22, 11.71], [-2.96, 2.88, 11.91], [-3.0, 1.22, 12.68], [-1.5, 5.68, 13.39], [-4.51, 5.68, 13.39], [-6.01, 3.36, 13.56], [-4.51, 1.04, 13.73], [-1.5, 1.04, 13.73], [-3.0, 5.5, 14.44], [-3.0, 3.85, 15.25], [0.0, 7.45, 15.42], [-3.0, 6.83, 15.74], [-6.01, 2.17, 16.06], [-3.0, 1.55, 16.37], [0.0, 5.15, 16.55], [-6.01, 3.49, 17.35], [-4.5, 0.05, 18.06], [-1.51, 0.05, 18.06], [-3.0, 5.64, 18.24], [-1.51, 3.31, 18.41], [-4.5, 3.31, 18.41], [-6.01, 7.78, 19.12], [-5.96, 6.1, 19.84], [-3.04, 1.8, 20.17], [-6.06, 1.15, 20.47], [-2.9, 4.44, 20.81], [-6.05, 3.85, 21.06], [-2.98, 7.43, 21.42], [-3.04, 5.73, 22.15], [-1.6, 2.12, 23.43], [-4.5, 2.2, 22.67], [-6.07, 7.85, 22.94], [-4.67, 5.48, 22.97], [-1.54, 5.57, 23.22], [-3.34, 2.02, 24.07], [-3.79, 0.44, 24.94], [-17.96, 3.99, 24.49], [-3.78, 3.41, 25.24], [-0.55, 5.89, 6.55], [-14.88, 4.95, 7.13], [-12.56, 0.85, 7.52], [-0.05, 7.05, 7.89], [-16.36, 3.4, 8.72], [-13.55, 3.59, 8.85], [-14.76, 1.13, 9.0], [-13.23, 6.67, 9.3], [-16.23, 6.82, 8.36], [-17.93, 3.26, 9.7], [-0.06, 1.65, 10.6], [-15.0, 5.16, 10.75], [-17.78, 4.55, 11.02], [-15.08, 7.82, 11.36], [-0.0, 7.22, 11.71], [-14.97, 2.88, 11.91], [-15.02, 1.22, 12.68], [-13.51, 5.68, 13.39], [-16.52, 5.68, 13.39], [0.0, 3.36, 13.56], [-16.52, 1.04, 13.73], [-13.51, 1.04, 13.73], [-15.02, 5.5, 14.44], [-15.02, 3.85, 15.25], [-12.01, 7.45, 15.42], [-15.02, 6.83, 15.74], [-18.02, 2.17, 16.06], [-15.02, 1.55, 16.37], [-12.01, 5.15, 16.55], [-18.02, 3.49, 17.35], [-16.51, 0.05, 18.06], [-13.52, 0.05, 18.06], [-15.02, 5.64, 18.24], [-13.52, 3.31, 18.41], [-16.51, 3.31, 18.41], [-18.02, 7.78, 19.12], [-0.1, 6.07, 19.76], [-14.97, 1.73, 20.08], [-0.0, 1.13, 20.52], [-15.18, 4.36, 20.81], [-17.92, 3.9, 20.96], [-14.97, 7.15, 20.7], [-15.03, 5.82, 21.98], [-13.71, 2.23, 22.55], [-16.51, 2.1, 23.53], [-0.08, 7.86, 22.98], [-16.71, 5.6, 22.8], [-13.38, 5.4, 22.75], [-14.76, 1.53, 23.89], [-14.72, 7.67, 23.47], [-12.03, 4.03, 24.45], [-13.67, 2.06, 25.36], [-1.25, 3.84, 36.57], [-2.04, 1.86, 35.9], [-5.02, 3.82, 35.81], [-17.2, 3.84, 35.8], [-17.98, 1.86, 35.19], [-16.83, 3.84, 33.68], [-17.62, 1.86, 32.95], [-2.52, 3.83, 32.9], [-5.69, 1.86, 33.03], [-6.5, 3.84, 32.32], [-5.28, 1.86, 30.86], [-6.1, 3.84, 30.14], [-0.35, 3.84, 30.37], [-3.22, 1.83, 30.16], [-3.99, 3.83, 29.4], [-2.67, 1.81, 27.96], [-3.24, 3.83, 27.32], [-15.48, 4.79, 26.95], [-0.53, 1.73, 27.65], [-1.04, 3.8, 26.83], [-10.26, 5.82, 36.57], [-11.05, 3.84, 35.9], [-14.03, 5.8, 35.81], [-8.19, 5.82, 35.8], [-8.97, 3.84, 35.19], [-7.82, 5.81, 33.68], [-8.61, 3.84, 32.95], [-11.53, 5.81, 32.9], [-14.7, 3.83, 33.03], [-15.51, 5.81, 32.32], [-14.29, 3.83, 30.81], [-15.05, 5.84, 30.17], [-9.26, 5.83, 30.21], [-12.15, 3.8, 30.16], [-12.91, 5.84, 29.54], [-11.79, 3.81, 27.88], [-12.54, 5.86, 27.45], [-6.92, 5.96, 27.54], [-9.66, 3.86, 27.08], [-10.71, 5.73, 26.27], [-1.25, 7.8, 36.57], [-2.04, 5.82, 35.9], [-5.02, 7.78, 35.81], [-17.2, 7.79, 35.8], [-17.98, 5.82, 35.19], [-16.83, 7.79, 33.68], [-17.62, 5.82, 32.95], [-2.52, 7.79, 32.9], [-5.69, 5.81, 33.03], [-6.5, 7.79, 32.32], [-5.28, 5.81, 30.86], [-6.09, 7.79, 30.14], [-0.29, 7.8, 30.38], [-3.22, 5.83, 30.14], [-4.0, 7.79, 29.36], [-2.68, 5.84, 27.94], [-3.4, 7.79, 27.16], [-15.63, 7.92, 27.29], [-0.5, 5.91, 27.68], [-1.2, 7.78, 26.72], [-10.26, 1.86, 36.57], [-11.05, 7.8, 35.9], [-14.03, 1.84, 35.81], [-8.19, 1.86, 35.8], [-8.97, 7.8, 35.19], [-7.82, 1.86, 33.68], [-8.61, 7.79, 32.95], [-11.53, 1.85, 32.9], [-14.7, 7.79, 33.03], [-15.51, 1.86, 32.32], [-14.24, 7.81, 30.87], [-15.06, 1.83, 30.19], [-9.12, 1.86, 30.02], [-12.1, 7.85, 30.17], [-12.99, 1.86, 29.42], [-11.66, 7.82, 27.88], [-12.53, 1.8, 27.25], [-7.02, 1.69, 27.54], [-9.73, 7.69, 26.66], [-10.58, 1.91, 26.12]], "largest_force_eV_per_A": 0.058}, "notes_on_the_results": {"warnings": ["The joined cell has rearranged, moving an atom of O in Ba₃Nb₂O₈ by 2.0 Å, and another search could end elsewhere."]}, "run_times": ["structure search with the learned potential PET-MAD and D3 (236 atoms): 1,014 s on 16 vCPUs (AMD EPYC).", "r²SCAN+rVV10 potentials and edges of a bulk crystal in our DFT code (13 atoms): 6 s on 16 vCPUs (AMD EPYC).", "HSE06 band edges of a bulk crystal in our DFT code (13 atoms): 11 s on 16 vCPUs (AMD EPYC).", "r²SCAN+rVV10 relaxation of a slab in our DFT code, 3 runs (80 to 236 atoms): 55 to 1,074 s each on 16 vCPUs (AMD EPYC, Intel Xeon).", "r²SCAN+rVV10 single point of a slab in our DFT code (236 atoms): 235 s on 60 vCPUs (Intel Xeon).", "r²SCAN+rVV10 single point of a slab in our DFT code, 2 runs (80 to 156 atoms): 54 to 230 s each on 16 vCPUs (AMD EPYC)."]}